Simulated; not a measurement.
{"material": "P-3m1 GeSb₄Te₇(0001) on Fm-3m ZrO₂(111)", "family": "junctions of semiconductors and insulators", "design": {"substrate": "ZrO2 Fm-3m", "film": "GeSb4Te7", "fit": 1}, "method": "Our DFT code. r²SCAN+rVV10 with PAW at 480 eV and a dipole correction, on two stoichiometric slabs that meet at one interface, in vacuum. A metal's slab is about 12 Å thick, and another's about 18 to 22 Å, or less in the densest crystals. The learned potential PET-MAD, with D3, thins the strained film, relaxes each slab's far face, and searches the placings of a few stored endings. It moves a magnetic metal, and some other magnets, only as a whole, and those thin as a usual metal does. For up to three pairs of endings, DFT then relaxes up to 6 Å on each side of the interface, with the rest of the film rigid, and the same atoms of each slab alone. The values are those of the pair with the highest work of separation less the cost of its two cuts, which is the potential's less what the bare slabs gain in DFT. Band edges are the unstrained bulk crystals' in HSE06, plus spin–orbit shifts from r²SCAN in VASP where an element is as heavy as Cu (in a magnet, only with Se, Br, Te or I). They are lined up by the atoms' potentials in each slab's middle, and followed to the interface along any field there. Where a metal's carriers enter r²SCAN's own bands, they are read just behind the relaxed atoms. The crystals were relaxed once beforehand in VASP's r²SCAN+rVV10, and PET-MAD ranked their faces.", "check_against_measurements": {"summary": "The valence offsets were compared with published measurements on 103 pairs, whatever face was measured, and the conduction offsets on 40, many of them derived from measured gaps. They were 0.91 and 0.93 eV off (root mean square). Half of the valence offsets were within 0.38 eV, but 19 missed by over 1 eV, and the worst by 3.9 eV. Sorted afterwards, those with a face that is said to be made neutral by a partly filled plane, or with a warning of a field, did no better than predicting no change, and those with a gap of over 6 eV were about 1.2 eV off. The work and the dipole are unchecked. About a fifth of the library was added after this comparison: most of its magnets, ordered alloys and semimetals, every crystal of over 24 atoms, and those with Pr, Nd or a noble gas.", "properties": {"valence offset": {"bar": "missed, with a mean error in a change of 0.92 eV, against a bar of 0.35 and 1.76 for predicting no change", "least_change_taken_as_resolved": "0.95 eV"}, "conduction offset": {"bar": "missed, with a mean error in a change of 0.70 eV, against a bar of 0.35 and 1.42 for predicting no change", "least_change_taken_as_resolved": "0.95 eV"}}}, "known_limit": "Our DFT code often warns that a k-mesh, which is shifted off Γ, lacks the crystal's symmetry. For 107 bulk crystals with that warning, the HSE06 gaps were within 0.1 eV of VASP's. Its effect on the slabs is untested.", "no_result": "The band edges of bulk GeSb₄Te₇ couldn't be calculated, so no DFT was run on the interface. The electrons did not reach self-consistency.", "run_times": ["structure search with the learned potential PET-MAD and D3 (120 atoms): 266 s on 16 vCPUs (AMD EPYC).", "r²SCAN+rVV10 potentials and edges of a bulk crystal in our DFT code, 2 runs (3 to 12 atoms): 3 to 17 s each on 16 vCPUs (AMD EPYC).", "HSE06 band edges of a bulk crystal in our DFT code, 2 runs (3 to 12 atoms): 7 to 36 s each on 16 vCPUs (AMD EPYC, Intel Xeon)."]}